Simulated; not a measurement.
{"formula": "Fr2NaLaCl6", "space_group": "Fm-3m", "property": "orbital make-up of the electronic states", "method": {"name": "r²SCAN+rVV10, with Löwdin's projections of the states", "program": "our DFT code", "known_error": "In our tests on 61 crystals, our DFT code and VASP agreed within 0.05 eV on a centre and 1 point on a share nine times in ten, but another choice of orbitals often changes a share by 10 to 60% of itself, and typically moves a centre by 0.1 eV, or by 0.3 for an early metal's d and 0.7 for a metal's p."}, "notes": ["Our DFT code projects the states on free atoms' orbitals, made orthogonal by Löwdin's method, and our own script averages over energy, so counts and shares are approximate.", "A shell's centre is the mean energy of the middle 80% of its filled states, over all its element's atoms, and its marks are the means around their 10% and 90% points. Its count includes its share of the bonds, so a formally empty shell has one too.", "Energies are from the valence-band top, and states are counted down to −12 eV, or −17 for La 5d and Cl 3p. A shell may have gaps between its marks, so its centre is a mean and needn't be a level. Weight in a distant band can pull a mark far out, and the centre too.", "The shares of the highest filled and the lowest empty state are means over any states that are degenerate with them. Those within 0.3 eV can differ, since a flatter band nearby can outweigh that state.", "The rest of the states lies in shells that aren't named, such as most elements' outer s, or in no orbital, as between the atoms. Most metals' empty p shells aren't projected on, so their neighbours' counts and shares take in part of that weight.", "The d shell of La is wide enough to take in part of the neighbours' states, so its weight in the filled states can be too high.", "The f shell of La is empty in the free atom, so its count is mixed in from other states, and its weight in the filled states depends much on the projection.", "r²SCAN puts the empty f levels of La too low, so their share of the lowest empty states can be too high.", "The values leave out spin–orbit coupling.", "The remaining notes are on the crystal's structure and ground state.", "Nearly all the compounds of Fr from which the hull is built are copies of like elements' compounds, so a missing competing phase is likelier than usual.", "The gap of a halide in r²SCAN+rVV10 is typically 25 to 35% too narrow, by our tests."], "structure": {"cell": {"a": 10.942}, "sites": [["Fr", "8c", 0.25, 0.25, 0.25], ["Na", "4a", 0, 0, 0], ["La", "4b", 0.5, 0.5, 0.5], ["Cl", "24e", 0.2477, 0, 0]], "relaxed_in": "r²SCAN+rVV10", "starting_structure": "a guess, made by putting other elements into another crystal's structure, with its cell estimated from like compounds, by learned potentials and a fit to DFT's volumes"}, "values": {"filled_shells": {"La 5d": {"electrons_per_atom": 1.6, "centre_eV": null, "lower_mark_eV": null, "upper_mark_eV": -0.9}, "La 4f": {"electrons_per_atom": 0.2, "centre_eV": -0.53, "lower_mark_eV": -1.0, "upper_mark_eV": -0.3}, "Cl 3p": {"electrons_per_atom": 5.6, "centre_eV": -0.8, "lower_mark_eV": -1.7, "upper_mark_eV": -0.2}}, "shares_within_0.3_eV_of_the_valence_band_top_percent": {"Cl 3p": 98, "La 4f": 1, "the rest": 1}, "shares_within_0.3_eV_of_the_conduction_band_bottom_percent": {"La 4f": 96, "Cl 3p": 2, "the rest": 2}, "shares_of_the_highest_filled_state_percent": {"Cl 3p": 100}, "shares_of_the_lowest_empty_state_percent": {"La 4f": 98, "the rest": 2}}, "ground_state": {"method": "r²SCAN+rVV10", "program": "our DFT code", "energy_above_hull_meV_per_atom": 0, "magnetic_order": "none"}, "notes_on_the_results": {"notes": ["Part of La 5d lies far down, among the s bands, which pull its lower mark down to −13.1 eV, and can pull its centre too, which comes out at −3.06 eV, so neither is given as a value."]}, "run_times": {"this_property": ["Our DFT code, r²SCAN+rVV10 single point with density of states (10 atoms, 4×4×4 k-mesh, 9×9×9 k-mesh for the density of states): 10 s on 16 vCPUs (AMD EPYC)."]}}